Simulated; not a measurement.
{"formula": "Y3Al4Si6", "space_group": "P-3m1", "property": "orbital make-up of the electronic states", "method": {"name": "r²SCAN, with Löwdin's projections of the states", "program": "our DFT code", "known_error": "In our tests on 61 crystals, our DFT code and VASP agreed within 0.05 eV on a centre and 1 point on a share nine times in ten, but another choice of orbitals often changes a share by 10 to 60% of itself, and typically moves a centre by 0.1 eV, or by 0.3 for an early metal's d and 0.7 for a metal's p."}, "notes": ["Our DFT code projects the states on free atoms' orbitals, made orthogonal by Löwdin's method, and our own script averages over energy, so counts and shares are approximate.", "A shell's centre is the mean energy of the middle 80% of its filled states, over all its element's atoms, and its marks are the means around their 10% and 90% points. Its count includes its share of the bonds, so a formally empty shell has one too.", "Energies are from the Fermi level, and states are counted down to −17 eV. A shell may have gaps between its marks, so its centre is a mean and needn't be a level. Weight in a distant band can pull a mark far out, and the centre too.", "Densities of states are of both spins, and are converged to about 5%, except beside narrow peaks and in dips. Those at the Fermi level are averaged over about 0.1 eV, so beside a steep edge they take in its tail.", "The rest of the states lies in shells that aren't named, such as most elements' outer s, or in no orbital, as between the atoms. Most metals' empty p shells aren't projected on, so their neighbours' counts and shares take in part of that weight.", "The d shell of Y is wide enough to take in part of the neighbours' states, so its weight in the filled states and at the Fermi level can be too high."], "values": {"filled_shells": {"Y 4d": {"electrons_per_atom": 2.2, "centre_eV": -2.95, "lower_mark_eV": -7.9, "upper_mark_eV": -0.6}, "Al 3p": {"electrons_per_atom": 1.9, "centre_eV": -5.14, "lower_mark_eV": -9.8, "upper_mark_eV": -2.1}, "Si 3p": {"electrons_per_atom": 3.1, "centre_eV": -3.74, "lower_mark_eV": -7.1, "upper_mark_eV": -1.5}}, "states_at_the_fermi_level_per_eV_per_atom": 0.3, "mean_states_per_eV_per_atom_in_ranges_from_the_fermi_level": {"−1.5 to 0 eV": 0.25, "−0.3 to 0 eV": 0.22, "0 to 0.3 eV": 0.3, "0 to 1.5 eV": 0.46}, "shares_at_the_fermi_level_percent": {"Y 4d": 41, "Si 3p": 22, "Al 3p": 12, "the rest": 25}, "states_at_the_fermi_level_per_eV_per_atom_of_its_element": {"Y 4d": 0.52, "Al 3p": 0.12, "Si 3p": 0.14}}, "structure": {"cell": {"a": 4.137, "c": 17.345}, "sites": [["Y", "1a", 0, 0, 0], ["Y", "2c", 0, 0, 0.391], ["Al", "2d", "1/3", "2/3", 0.1393], ["Al", "2d", "1/3", "2/3", 0.7533], ["Si", "2d", "1/3", "2/3", 0.285], ["Si", "2d", "1/3", "2/3", 0.5039], ["Si", "2d", "1/3", "2/3", 0.8998]], "relaxed_in": "r²SCAN", "starting_structure": "a guess, made by putting other elements into another crystal's structure, and relaxing or resizing it with learned potentials"}, "ground_state": {"method": "r²SCAN", "program": "our DFT code", "energy_above_hull_meV_per_atom": 8, "magnetic_order": "none"}, "notes_on_the_results": {"notes": ["Within 1.5 eV of the Fermi level the density of states, per eV and atom and averaged over about 0.1 eV, is highest (0.70) at the upper end of that range. Within 1.5 eV of the Fermi level it is lowest (0.19) at −0.20 eV."]}, "run_times": {"this_property": ["Our DFT code, r²SCAN single point with density of states (13 atoms, 300 k-points, 1,296-point k-mesh for the density of states): 15 s on 16 vCPUs (AMD EPYC)."]}}